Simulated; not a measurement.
{"series": "Wet etching by HO₂⁻, as an oxidant, with 3 further water molecules: GeH–GeH₃, with SiH₃ or GeH₃ on the centre", "what_changes": "the number of GeH₃ groups on the centre", "about": "These values are gathered from the members' own records, and the series may have further members that aren't given here. A pair of members is compared in the methods that have both. The methods disagree on it if two put it in opposite orders, each by more than any stated margin, and it's otherwise too close to tell if one is within that margin. Signs are counted likewise. A percentage is null where the mean size is within the margin. Agreement between methods doesn't show that they're right.", "quantities": [{"quantity": "the free-energy barrier at 25 °C, in kJ/mol, as the largest rise from the separate reactants, their complex or an intermediate", "methods_and_checks": ["Each cluster is a free molecule, whose name gives the bond that breaks after a dash, or as atoms 1 and 2 of its SMILES, and one step's rate isn't a film's etch rate. The functionals' values are def2-TZVPD single points by PySCF 2.15.1, in SMD water unless another continuum is named, on B3LYP-D4's structures, which a learned potential proposed, and with B3LYP-D4's vibrations. Any CCSD(T) is Psi4 1.11's DLPNO, with MP2's correction to the basis limit and ωB97M-V's solvation. The separate reactants are the cluster alone, and the etchant with its waters, each at 1 mol/L but for water, which is pure. Every method's barrier is along the path whose top is the lowest found by ωB97M-V, though it may start from a minimum beside that path, and every method's highest free energy is on that same path, which needn't be the lowest by the other methods. These calculations missed their check against measurements. ωB97M-V's barriers are 13 kJ/mol (17%) off on average for molecules in water, and order 49 of 53 clearly different pairs rightly, but its differences are about as far off as the measured ones are large. Against films' etch rates it's 27 kJ/mol (30%) off for Si, Ge and their compounds, and 44 (54%) too low for metals' oxides. It orders only 24 of 35 clear pairs of films rightly, and wrongly makes nitride faster than silica in dilute HF, and Ge slower than Si in H₂O₂.", "In our oxidations by peroxides, ωB97M-V is on average 14 kJ/mol (about 12% of the barrier) above CCSD(T) at 100 highest saddles whose O–O is over 1.7 Å, by up to 49, but on average level with it at 292 shorter ones. So a barrier with a long O–O is probably too high, and its choice between two mechanisms with unlike O–O lengths is unreliable.", "The products' complex is the lowest oxidised form that was found, which may lie further steps beyond the last saddle."], "members": [{"member": "GeH(SiH₃)₂–GeH₃", "note": "Oxidation in several steps.", "ωB97M-V": 129.1, "PBE0-D3(BJ)": 126.2, "LC-ωPBE-D3(BJ)": 168.2, "ωB97M-V in C-PCM": 128.6}, {"member": "GeH(GeH₃)(SiH₃)–GeH₃", "note": "Oxidation in one step.", "ωB97M-V": 135.7, "PBE0-D3(BJ)": 122.9, "r²SCAN-D4": 90.5, "LC-ωPBE-D3(BJ)": 167.5, "ωB97M-V in C-PCM": 129.6}, {"member": "GeH(GeH₃)₂–GeH₃", "note": "Oxidation in one step.", "ωB97M-V": 132.2, "PBE0-D3(BJ)": 122.7, "r²SCAN-D4": 93.2, "LC-ωPBE-D3(BJ)": 166.1, "ωB97M-V in C-PCM": 123.2}]}, {"quantity": "the path's highest free energy above the separate reactants at 25 °C, in kJ/mol", "methods_and_checks": ["Each cluster is a free molecule, whose name gives the bond that breaks after a dash, or as atoms 1 and 2 of its SMILES, and one step's rate isn't a film's etch rate. The functionals' values are def2-TZVPD single points by PySCF 2.15.1, in SMD water unless another continuum is named, on B3LYP-D4's structures, which a learned potential proposed, and with B3LYP-D4's vibrations. Any CCSD(T) is Psi4 1.11's DLPNO, with MP2's correction to the basis limit and ωB97M-V's solvation. The separate reactants are the cluster alone, and the etchant with its waters, each at 1 mol/L but for water, which is pure. Every method's barrier is along the path whose top is the lowest found by ωB97M-V, though it may start from a minimum beside that path, and every method's highest free energy is on that same path, which needn't be the lowest by the other methods. These calculations missed their check against measurements. ωB97M-V's barriers are 13 kJ/mol (17%) off on average for molecules in water, and order 49 of 53 clearly different pairs rightly, but its differences are about as far off as the measured ones are large. Against films' etch rates it's 27 kJ/mol (30%) off for Si, Ge and their compounds, and 44 (54%) too low for metals' oxides. It orders only 24 of 35 clear pairs of films rightly, and wrongly makes nitride faster than silica in dilute HF, and Ge slower than Si in H₂O₂.", "In our oxidations by peroxides, ωB97M-V is on average 14 kJ/mol (about 12% of the barrier) above CCSD(T) at 100 highest saddles whose O–O is over 1.7 Å, by up to 49, but on average level with it at 292 shorter ones. So a barrier with a long O–O is probably too high, and its choice between two mechanisms with unlike O–O lengths is unreliable.", "The products' complex is the lowest oxidised form that was found, which may lie further steps beyond the last saddle."], "members": [{"member": "GeH(SiH₃)₂–GeH₃", "ωB97M-V": 129.1, "PBE0-D3(BJ)": 126.2, "LC-ωPBE-D3(BJ)": 168.2, "ωB97M-V in C-PCM": 128.6}, {"member": "GeH(GeH₃)(SiH₃)–GeH₃", "ωB97M-V": 135.7, "PBE0-D3(BJ)": 122.9, "r²SCAN-D4": 90.5, "LC-ωPBE-D3(BJ)": 167.5, "ωB97M-V in C-PCM": 129.6}, {"member": "GeH(GeH₃)₂–GeH₃", "ωB97M-V": 132.2, "PBE0-D3(BJ)": 122.7, "r²SCAN-D4": 93.2, "LC-ωPBE-D3(BJ)": 166.1, "ωB97M-V in C-PCM": 123.2}]}]}